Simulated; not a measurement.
{"formula": "CoAl2S4", "space_group": "Fd-3m", "property": "magnetic ground state among collinear orders", "method": {"name": "r²SCAN", "program": "dft", "known_error": "On insulators without a U in our tests, it told rightly whether a magnet has a net moment or is an antiferromagnet in 124 of 135, missed measured ordered moments by 0.4 μB on average, and gave an order to 9 of 22 that really have none. Its competing phases and elements may have used any of our builds. Put on one zero, their energies agreed within 0.13 meV per atom in nine of ten, but about one magnetic run in fifty ended in another state."}, "notes": ["The moments are spins alone, and a site's is that within a sphere whose radius is about 0.4 of its atom's shortest bond."], "caution": "Some of these results are doubtful; see the notes after them.", "values": {"magnetic_order": "antiferromagnetic", "kind_of_order_is_decided_in_this_method": true, "net_moment_μB_per_formula_unit": 0.0, "site_moments_μB": {"Co": [2.35, -2.35], "S": [0.04, -0.04]}, "list_of_orders": [{"order": "the ground state's order (spins opposed in half of the Co–Co pairs at 4.32 Å)", "energy_meV_per_magnetic_atom": -32}, {"order": "spins opposed in 3/4 of the Co–Co pairs at 4.32 Å", "energy_meV_per_magnetic_atom": -26}, {"order": "spins opposed in 1/4 of the Co–Co pairs at 4.32 Å", "energy_meV_per_magnetic_atom": -23}, {"order": "spins opposed in all of the Co–Co pairs at 4.32 Å", "energy_meV_per_magnetic_atom": -8.1}, {"order": "parallel spins", "energy_meV_per_magnetic_atom": 0}]}, "structure": {"origin_choice": 2, "cell": {"a": 9.968}, "sites": [["Co", "8a", 0.125, 0.125, 0.125], ["Al", "16d", 0.5, 0.5, 0.5], ["S", "32e", 0.2582, 0.2582, 0.2582]], "relaxed_in": "r²SCAN", "starting_structure": "a guess, made by putting other elements into another crystal's structure, and relaxing or resizing it with learned potentials"}, "ground_state": {"method": "r²SCAN", "program": "dft", "energy_above_hull_meV_per_atom": 0}, "notes_on_the_results": {"notes": ["By their coarse meshes of k-points, the list's energies can be several meV off.", "Spins are opposed in half of the Co–Co pairs at 4.32 Å. The spins form alternating (110) layers, 3.5 Å apart.", "This is the lowest state found from six collinear starts. The list's distances and energies, per Co, are from rougher runs with fewer k-points, on the structure relaxed from parallel spins. With the full k-points, and relaxed only where that promised a gain, this state lies 31 meV per Co below parallel spins. Relaxing this order promised next to no gain, so its structure is the one to which the parallel start relaxed. The list leaves out the state without moments, which lies at +1747.", "Without a U, the gap in r²SCAN of a compound with moments on an open d shell can be several times too narrow."]}}